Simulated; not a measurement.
{"formula": "Ti2Rh5GaB2", "space_group": "P4/mbm", "property": "magnetic ground state among collinear orders", "method": {"name": "r²SCAN", "program": "dft", "known_error": "On metals with no moment on V to Ni or in an f shell in our tests, it told rightly whether a magnet has a net moment or is an antiferromagnet in 4 of 7, gave moments to 7 of 18 that have no magnetic order, and made weak magnets' moments several times too large. Its competing phases and elements may have used any of our builds. Put on one zero, their energies agreed within 0.13 meV per atom in nine of ten, but about one magnetic run in fifty ended in another state."}, "notes": ["The moments are spins alone, and a site's is that within a sphere whose radius is about 0.4 of its atom's shortest bond."], "caution": "Some of these results are doubtful; see the notes after them.", "structure": {"cell": {"a": 9.112, "c": 3.026}, "sites": [["Ti", "4g", 0.1748, 0.6748, 0], ["Rh", "2c", 0, 0.5, 0.5], ["Rh", "8j", 0.0718, 0.2151, 0.5], ["Ga", "2a", 0, 0, 0], ["B", "4g", 0.3748, 0.8748, 0]], "relaxed_in": "r²SCAN", "starting_structure": "a guess, made by putting other elements into a known structure and scaling its cell"}, "values": {"magnetic_order": "antiferromagnetic", "kind_of_order_is_decided_in_this_method": false, "net_moment_μB_per_formula_unit": 0.0, "site_moments_μB": {"Ti": [0.34, -0.34]}, "list_of_orders": [{"order": "the ground state's order (spins opposed in all of the Ti–Ti pairs at 4.53 Å, half at 4.76 Å and all at 6.74 Å)", "energy_meV_per_magnetic_atom": -6.7}, {"order": "spins opposed in all of the Ti–Ti pairs at 4.53 Å, half at 4.76 Å and none at 6.74 Å", "energy_meV_per_magnetic_atom": -6.4}, {"order": "spins opposed in half of the Ti–Ti pairs at 4.53 Å, half at 4.76 Å and half at 6.74 Å", "energy_meV_per_magnetic_atom": -4.2}, {"order": "spins opposed in none of the Ti–Ti pairs at 4.53 Å, all at 4.76 Å and none at 6.74 Å", "energy_meV_per_magnetic_atom": -2.6}, {"order": "parallel spins", "energy_meV_per_magnetic_atom": 0}]}, "ground_state": {"method": "r²SCAN", "program": "dft", "energy_above_hull_meV_per_atom": 19}, "notes_on_the_results": {"notes": ["By their coarse meshes of k-points, the list's energies can be several meV off.", "The magnetic order is undecided, since the lowest states are too close to rank with confidence. One of them has a net moment of 0.5 μB per formula unit, and the values are for another. Spins are parallel out to 3.03 Å, and opposed in all of the Ti–Ti pairs at 4.51 Å and in half at 4.76 Å. The spins form alternating (100) layers, 1.4 to 3.2 Å apart. DFT often gives a metal weak moments that the real one lacks, so this one's may not be real.", "This is the lowest state found from 12 collinear starts. The list's distances and energies, per Ti, are from rougher runs with fewer k-points, on the structure relaxed from parallel spins. With the two compared states relaxed and with the full k-points, this state lies 7.5 meV per Ti below parallel spins. The list leaves out further states, from −1.1 up."]}}